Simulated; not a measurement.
{"material": "Pnma LaYO₃(110) on Cmcm InVO₄(011)", "family": "junctions of semiconductors and insulators", "design": {"substrate": "InVO4", "film": "LaYO3", "fit": 1}, "method": "One abrupt interface between two stoichiometric slabs in vacuum, at 0 K, with the film strained to the substrate. Indices are on the axes of each space group's standard setting. Each crystal was relaxed beforehand in r²SCAN+rVV10 in VASP. The learned potential PET-MAD ranked its faces and endings, and with D3 chose the arrangement, and but for magnetic metals and some other magnets set the film's thinning and inner displacements and each slab's far face, which DFT holds as they are. r²SCAN+rVV10 in our DFT code (PAW, 480 eV, dipole correction) relaxed up to 6 Å on each side of the interface, and the same atoms of each slab alone, for up to three pairs of endings. The values are those of the pair with the highest work of separation less the cost of its two cuts, which is the potential's less what the bare slabs gain in DFT. Band edges are those of the unstrained bulk crystals in HSE06, plus any spin–orbit shift from r²SCAN in VASP, lined up by the atoms' potentials in each slab's middle, and followed to the interface along any field there.", "check_against_measurements": {"summary": "The valence offsets were compared with published measurements on 103 pairs, whatever face was measured, and the conduction offsets on 40, many of them derived from measured gaps. They were 0.91 and 0.93 eV off (root mean square). Half of the valence offsets were within 0.38 eV, but 19 missed by over 1 eV, and the worst by 3.9 eV. Sorted afterwards, those with a face that is said to be made neutral by a partly filled plane, or with a warning of a field, did no better than predicting no change, and those with a gap of over 6 eV were about 1.2 eV off. The work and the dipole are unchecked. About a fifth of the library was added after this comparison: most of its magnets, ordered alloys and semimetals, every crystal of over 24 atoms, and those with Pr, Nd or a noble gas.", "properties": {"valence offset": {"bar": "missed, with a mean error in a change of 0.92 eV, against a bar of 0.35 and 1.76 for predicting no change", "least_change_taken_as_resolved": "0.95 eV"}, "conduction offset": {"bar": "missed, with a mean error in a change of 0.70 eV, against a bar of 0.35 and 1.42 for predicting no change", "least_change_taken_as_resolved": "0.95 eV"}}}, "warnings": ["Nothing tests how far the two crystals would react in time, or whether this interface could be grown. Other faces, endings or oxygen contents can give very different values."], "caution": "Some of these results are doubtful; see the notes after them.", "substrate": {"formula": "InVO4", "space_group": "Cmcm", "lattice_lengths_A": [5.751, 8.446, 6.621], "face": "(011)", "cells_in_the_ending": 1, "outer_planes_before_relaxing": "O₄, V at 0.6 Å, In₂ at 1.2 Å, V at 1.8 Å (the cut goes through a plane of O₆, and leaves it partly filled, with O₄)", "on_the_relaxed_bare_face": "each element's outermost atom lies at a depth of 0.0 Å for O, 0.6 Å for V and 1.3 Å for In", "hse06_gap_eV": 4.65, "r2scan_rvv10_gap_without_spin_orbit_coupling_eV": 3.53, "spin_orbit_coupling_included": true, "bare_ionisation_energy_eV": 9.04, "bare_electron_affinity_eV": 4.39}, "film": {"formula": "LaYO3", "space_group": "Pnma", "lattice_lengths_A": [6.075, 8.487, 5.868], "face": "(110)", "cells_in_the_ending": 1, "outer_planes_before_relaxing": "La, O₂ at 0.4 Å, O at 0.9 Å, Y₂ at 1.5 Å (the cut goes through a plane of LaO₃, and leaves it partly filled, with O₂)", "on_the_relaxed_bare_face": "each element's outermost atom lies at a depth of 0.0 Å for La, 0.3 Å for O and 1.3 Å for Y", "note": "The lattice lengths are the unstrained crystal's, and the bare levels the strained film's.", "hse06_gap_eV": 6.36, "r2scan_rvv10_gap_without_spin_orbit_coupling_eV": 4.99, "spin_orbit_coupling_included": true, "bare_ionisation_energy_eV": 5.26, "bare_electron_affinity_eV": -1.09}, "fit": "1 cell of LaYO₃(110) on 1 of InVO₄(011), with [001] along [100], in 61.7 Å² and 164 atoms; the film is strained by +2.8% and −2.0% in the plane and +0.0% along its normal", "values": {"valence_offset_eV": 1.46, "conduction_offset_eV": 3.17, "work_of_separation_J_per_m2": 2.1, "shortest_distance_across_A": 2.09, "interface_dipole_eV": -2.31, "alignment": "staggered (type II), with the lower conduction edge in InVO₄ and the higher valence edge in LaYO₃"}, "standard_errors": {}, "definitions": {"valence_offset_eV": "The film's valence edge less the substrate's.", "conduction_offset_eV": "The film's conduction edge less the substrate's.", "work_of_separation_J_per_m2": "The energy to part the interface into two relaxed slabs, with the film still strained.", "shortest_distance_across_A": "The shortest distance between an atom of the substrate and one of the film.", "interface_dipole_eV": "How far joining raises the film's levels against the substrate's, from where a common vacuum level puts them."}, "search": ["the learned potential PET-MAD, with D3's dispersion, relaxed 32 placings, and has a work of separation of 2.14 J/m² for this one", "InVO₄ ends, before relaxing and in one cell of its face, in O₄, V at 0.6 Å, In₂ at 1.2 Å, V at 1.8 Å (the cut goes through a plane of O₆, and leaves it partly filled, with O₄)", "LaYO₃ ends, before relaxing and in one cell of its face, in La, O₂ at 0.4 Å, O at 0.9 Å, Y₂ at 1.5 Å (the cut goes through a plane of LaO₃, and leaves it partly filled, with O₂)"], "other_endings": [], "bonding": "shortest distance across 2.09 Å (O–In, the film's atom first); contacts within 1.17 times their covalent radii and 0.7 Å of both atoms' shortest: O–In 4.9 per nm² at 2.09–2.14 Å, Y–O 4.9 per nm² at 2.34–2.55 Å, La–O 6.5 per nm² at 2.71–3.19 Å", "structure": {"cell_A": [[5.751, 0.0, 0.0], [0.0, 10.732, 0.0], [0.0, 0.0, 51.2]], "symbols": "O O O O V In In V O O O O O O O O V In In V O O O O O O O O V In In V O O O O O O O O V In In V O O O O O O O O V In In V O O O O O O O O V In In V O O O O O O O O V In In V O O O O La O O O Y Y O O La O O La O O Y Y O O La O O La O O Y Y O O La O O La O O Y Y O O La O O La O O Y Y O O La O O La O O Y Y O O La O O La O O Y Y O O La O O La O O Y Y O O O La", "substrate_atoms": 84, "positions_from_the_learned_potential_A": [[4.36, 2.77, 6.77], [1.38, 2.78, 6.77], [0.0, 0.24, 6.68], [5.75, 5.44, 6.59], [5.75, 1.93, 7.26], [2.87, 3.68, 7.87], [0.0, 9.44, 7.93], [5.75, 5.78, 8.13], [5.75, 1.92, 8.94], [5.74, 7.51, 8.31], [1.52, 5.1, 8.84], [4.23, 5.1, 8.85], [1.41, 10.14, 9.36], [4.34, 10.14, 9.36], [2.87, 7.79, 9.4], [2.87, 2.27, 9.45], [2.88, 9.35, 9.95], [5.75, 0.58, 10.54], [2.87, 5.9, 10.37], [2.87, 2.47, 11.09], [2.88, 9.43, 11.6], [2.87, 4.08, 11.46], [4.34, 1.71, 11.72], [1.4, 1.71, 11.72], [4.27, 6.75, 11.88], [1.48, 6.75, 11.88], [0.0, 4.41, 12.03], [0.0, 9.78, 12.03], [0.0, 5.99, 12.51], [2.88, 7.93, 13.1], [0.0, 2.56, 13.1], [0.0, 9.87, 13.68], [0.0, 6.09, 14.18], [0.0, 0.72, 14.18], [1.48, 9.09, 14.29], [4.28, 9.09, 14.29], [1.4, 3.44, 14.51], [4.35, 3.44, 14.51], [2.88, 1.08, 14.62], [2.88, 6.44, 14.62], [2.88, 2.67, 15.12], [0.0, 4.61, 15.7], [2.88, 9.97, 15.7], [2.88, 6.54, 16.29], [2.88, 2.77, 16.78], [2.88, 8.13, 16.78], [4.35, 5.77, 16.89], [1.4, 5.77, 16.89], [4.28, 0.12, 17.12], [1.48, 0.12, 17.12], [0.0, 8.49, 17.23], [0.0, 3.12, 17.23], [0.0, 10.08, 17.72], [2.88, 1.28, 18.31], [0.0, 6.65, 18.31], [0.0, 3.22, 18.89], [0.01, 10.17, 19.39], [0.04, 4.81, 19.33], [1.47, 2.43, 19.54], [4.26, 2.44, 19.47], [1.42, 7.5, 19.87], [4.38, 7.46, 19.85], [2.81, 5.18, 19.82], [2.89, 10.58, 19.91], [2.89, 6.7, 20.45], [0.02, 8.74, 20.94], [2.87, 3.34, 20.87], [2.92, 10.67, 21.56], [2.94, 6.62, 22.14], [2.9, 1.54, 22.11], [4.4, 9.91, 22.13], [1.44, 9.93, 22.17], [4.69, 4.2, 21.63], [1.71, 4.01, 22.61], [5.55, 1.88, 22.66], [0.06, 7.47, 22.64], [5.73, 3.54, 22.75], [2.92, 5.48, 23.92], [0.11, 10.73, 23.69], [0.06, 7.48, 24.3], [4.89, 4.02, 24.21], [0.82, 8.98, 24.88], [1.12, 6.29, 24.78], [4.14, 7.1, 24.8], [0.25, 3.21, 44.61], [1.17, 5.28, 44.28], [3.88, 3.51, 44.18], [5.28, 1.01, 43.9], [3.28, 1.55, 43.21], [0.27, 6.9, 43.18], [1.44, 2.84, 42.66], [2.43, 10.45, 42.31], [2.9, 4.89, 42.44], [5.11, 8.56, 42.06], [1.98, 7.1, 41.99], [0.21, 0.05, 41.88], [5.19, 5.43, 41.84], [4.2, 2.21, 41.42], [0.24, 3.42, 40.8], [3.17, 8.77, 40.99], [1.96, 4.67, 40.25], [0.96, 1.43, 39.9], [0.38, 6.89, 39.85], [4.21, 10.35, 39.71], [1.43, 8.99, 39.52], [3.23, 1.74, 39.33], [3.87, 7.2, 39.34], [4.85, 3.93, 39.02], [3.12, 5.2, 38.4], [0.24, 10.56, 38.4], [1.38, 6.47, 37.78], [2.37, 3.21, 37.46], [2.99, 8.62, 37.43], [4.9, 1.44, 37.25], [2.02, 0.04, 37.08], [0.12, 3.6, 36.9], [5.24, 9.01, 36.87], [4.26, 5.74, 36.55], [0.24, 7.02, 35.93], [3.12, 1.65, 35.93], [1.98, 8.29, 35.31], [0.99, 5.02, 34.99], [0.36, 10.43, 34.96], [4.21, 3.26, 34.77], [1.34, 1.86, 34.61], [3.24, 5.41, 34.43], [3.87, 0.09, 34.4], [4.85, 7.56, 34.08], [3.12, 8.83, 33.46], [0.24, 3.47, 33.46], [1.38, 10.1, 32.84], [2.37, 6.84, 32.52], [2.99, 1.52, 32.49], [4.9, 5.08, 32.31], [2.02, 3.67, 32.14], [0.12, 7.23, 31.96], [5.24, 1.91, 31.93], [4.26, 9.38, 31.61], [0.24, 10.65, 30.99], [3.12, 5.28, 30.99], [1.98, 1.19, 30.39], [0.97, 8.65, 30.05], [0.36, 3.37, 29.99], [4.3, 6.84, 29.88], [1.35, 5.5, 29.69], [3.24, 8.96, 29.44], [3.83, 3.68, 29.51], [4.85, 0.45, 29.17], [3.13, 1.68, 28.55], [0.27, 7.11, 28.42], [1.41, 2.94, 27.92], [2.38, 10.45, 27.48], [3.06, 5.13, 27.66], [4.79, 8.73, 27.44], [2.28, 7.38, 27.52], [0.06, 0.1, 27.04], [5.3, 5.29, 27.3], [4.41, 2.23, 26.73], [0.31, 3.63, 26.16], [3.06, 8.82, 26.03], [2.46, 4.16, 25.49], [1.02, 1.37, 25.08], [4.19, 10.55, 24.99], [3.2, 1.97, 24.72]], "relaxed_positions_A": [[4.36, 2.77, 6.77], [1.38, 2.78, 6.77], [0.0, 0.24, 6.68], [5.75, 5.44, 6.59], [5.75, 1.93, 7.26], [2.87, 3.68, 7.87], [0.0, 9.44, 7.93], [5.75, 5.78, 8.13], [5.75, 1.92, 8.94], [5.74, 7.51, 8.31], [1.52, 5.1, 8.84], [4.23, 5.1, 8.85], [1.41, 10.14, 9.36], [4.34, 10.14, 9.36], [2.87, 7.79, 9.4], [2.87, 2.27, 9.45], [2.88, 9.35, 9.95], [5.75, 0.58, 10.54], [2.87, 5.9, 10.37], [2.87, 2.47, 11.09], [2.88, 9.43, 11.6], [2.87, 4.08, 11.46], [4.34, 1.71, 11.72], [1.4, 1.71, 11.72], [4.27, 6.75, 11.88], [1.48, 6.75, 11.88], [0.0, 4.41, 12.03], [0.0, 9.78, 12.03], [0.0, 5.99, 12.51], [2.88, 7.93, 13.1], [0.0, 2.56, 13.1], [0.0, 9.87, 13.68], [0.0, 6.09, 14.18], [0.0, 0.72, 14.18], [1.48, 9.09, 14.29], [4.28, 9.09, 14.29], [1.4, 3.44, 14.51], [4.35, 3.44, 14.51], [2.88, 1.08, 14.62], [2.88, 6.44, 14.62], [2.88, 2.67, 15.12], [0.0, 4.61, 15.7], [2.88, 9.97, 15.7], [2.88, 6.54, 16.29], [2.88, 2.77, 16.78], [2.88, 8.13, 16.78], [4.35, 5.77, 16.89], [1.4, 5.77, 16.89], [4.28, 0.12, 17.12], [1.48, 0.12, 17.12], [0.0, 8.49, 17.23], [0.0, 3.12, 17.23], [0.0, 10.08, 17.72], [2.88, 1.28, 18.31], [0.0, 6.65, 18.31], [0.0, 3.22, 18.89], [0.01, 10.16, 19.38], [0.04, 4.81, 19.31], [1.47, 2.44, 19.52], [4.26, 2.43, 19.45], [1.42, 7.49, 19.83], [4.37, 7.45, 19.82], [2.81, 5.16, 19.77], [2.89, 10.57, 19.87], [2.89, 6.68, 20.42], [0.02, 8.71, 20.94], [2.88, 3.34, 20.88], [2.92, 10.65, 21.53], [2.93, 6.58, 22.09], [2.91, 1.52, 22.08], [4.38, 9.88, 22.09], [1.44, 9.92, 22.13], [4.69, 4.19, 21.61], [1.71, 4.0, 22.58], [5.57, 1.86, 22.6], [0.05, 7.42, 22.59], [5.73, 3.51, 22.73], [2.92, 5.46, 23.92], [0.1, 10.71, 23.67], [0.05, 7.45, 24.26], [4.9, 3.98, 24.18], [0.81, 8.94, 24.83], [1.1, 6.25, 24.74], [4.13, 7.09, 24.75], [0.25, 3.19, 44.61], [1.17, 5.26, 44.29], [3.88, 3.49, 44.18], [5.28, 0.99, 43.91], [3.28, 1.53, 43.21], [0.27, 6.88, 43.19], [1.44, 2.82, 42.67], [2.43, 10.43, 42.31], [2.9, 4.87, 42.45], [5.12, 8.54, 42.06], [1.98, 7.08, 41.99], [0.22, 0.03, 41.88], [5.19, 5.41, 41.84], [4.2, 2.19, 41.42], [0.24, 3.4, 40.8], [3.17, 8.75, 41.0], [1.96, 4.65, 40.25], [0.96, 1.41, 39.91], [0.38, 6.87, 39.86], [4.22, 10.33, 39.71], [1.43, 8.97, 39.53], [3.23, 1.72, 39.34], [3.87, 7.18, 39.34], [4.86, 3.91, 39.02], [3.12, 5.18, 38.4], [0.24, 10.55, 38.4], [1.38, 6.45, 37.78], [2.37, 3.19, 37.47], [3.0, 8.6, 37.44], [4.9, 1.42, 37.25], [2.02, 0.02, 37.08], [0.12, 3.58, 36.9], [5.25, 8.99, 36.87], [4.26, 5.72, 36.55], [0.24, 7.0, 35.94], [3.12, 1.63, 35.93], [1.98, 8.27, 35.31], [0.99, 5.0, 35.0], [0.37, 10.41, 34.96], [4.21, 3.24, 34.78], [1.34, 1.84, 34.61], [3.24, 5.4, 34.44], [3.87, 0.07, 34.4], [4.86, 7.54, 34.08], [3.12, 8.81, 33.46], [0.24, 3.45, 33.46], [1.38, 10.08, 32.84], [2.37, 6.82, 32.53], [3.0, 1.5, 32.5], [4.9, 5.06, 32.31], [2.02, 3.66, 32.15], [0.12, 7.21, 31.96], [5.25, 1.89, 31.93], [4.26, 9.36, 31.61], [0.24, 10.63, 31.0], [3.12, 5.26, 30.99], [1.97, 1.15, 30.36], [0.97, 8.65, 30.01], [0.37, 3.34, 30.02], [4.27, 6.8, 29.83], [1.36, 5.48, 29.68], [3.24, 8.94, 29.46], [3.83, 3.66, 29.5], [4.85, 0.44, 29.16], [3.13, 1.67, 28.56], [0.27, 7.09, 28.41], [1.41, 2.9, 27.89], [2.39, 10.46, 27.44], [3.07, 5.12, 27.68], [4.79, 8.71, 27.4], [2.26, 7.36, 27.48], [0.07, 0.08, 27.06], [5.3, 5.3, 27.25], [4.42, 2.21, 26.72], [0.31, 3.63, 26.17], [3.06, 8.81, 26.03], [2.47, 4.14, 25.47], [1.01, 1.35, 25.03], [4.18, 10.51, 24.94], [3.21, 1.93, 24.75]], "largest_force_eV_per_A": 0.077}, "notes_on_the_results": {"warnings": ["InVO₄'s bare levels, and so the dipole, are those of its partly filled plane, and may be far from a real surface's. So may the line-up, where the crystals hardly bond.", "LaYO₃'s bare levels, and so the dipole, are those of its partly filled plane, and may be far from a real surface's. So may the line-up, where the crystals hardly bond."]}, "run_times": ["structure search with the learned potential PET-MAD and D3 (164 atoms): 641 s on 16 vCPUs (AMD EPYC).", "r²SCAN+rVV10 potentials and edges of a bulk crystal in our DFT code, 2 runs (12 to 20 atoms): 8 to 9 s each on 16 vCPUs (AMD EPYC).", "HSE06 band edges of a bulk crystal in our DFT code (12 atoms): 11 s on 16 vCPUs (Intel Xeon).", "HSE06 band edges of a bulk crystal in our DFT code (20 atoms): 29 s on 60 vCPUs (AMD EPYC).", "r²SCAN+rVV10 relaxation of a slab in our DFT code, 3 runs (80 to 164 atoms): 125 to 921 s each on 16 vCPUs (Intel Xeon).", "r²SCAN+rVV10 single point of a slab in our DFT code, 3 runs (80 to 164 atoms): 48 to 167 s each on 16 vCPUs (Intel Xeon)."]}